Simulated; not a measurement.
{"formula": "Sr2P2TeO9", "space_group": "P-1", "property": "elastic stiffness", "method": {"name": "r²SCAN, from the stresses under strains of about 1% with the atoms relaxed, at 0 K", "program": "dft", "known_error": "In our tests of r²SCAN on semiconductors and insulators without moments, the bulk modulus was typically 6% from the measured one (167 crystals), and the shear modulus 4%, mostly too high (57)."}, "notes": ["The constants are the independent ones, in Voigt's notation, with x along a and y in the plane of a and b.", "The first three moduli are a polycrystal's, as Hill's means of Reuss's and Voigt's bounds, and they give the sound speeds and the Debye temperature. The hydrostatic bulk modulus is a single crystal's, in the limit of zero pressure. The minimum conductivity is Cahill's estimate of what vibrations alone would carry in the same solid fully disordered, at high temperature, and isn't the crystal's.", "An elastically stable crystal can still have unstable vibrations.", "The values leave out spin–orbit coupling.", "The remaining notes are on the crystal's structure and ground state.", "The gap in r²SCAN is typically 20 to 30% too narrow, by our tests."], "caution": "Some of these results are doubtful; see the notes after them.", "structure": {"cell": {"a": 6.703, "b": 7.269, "c": 8.617, "alpha": 77.71, "beta": 78.83, "gamma": 72.8}, "sites": [["Sr", "2i", 0.1, 0.3766, 0.2433], ["Sr", "2i", 0.3723, 0.8016, 0.4228], ["P", "2i", 0.1327, 0.1309, 0.6383], ["P", "2i", 0.3757, 0.518, 0.8161], ["Te", "2i", 0.344, 0.8959, 0.9576], ["O", "2i", 0.0554, 0.6906, 0.356], ["O", "2i", 0.0667, 0.9406, 0.6711], ["O", "2i", 0.1871, 0.54, 0.9447], ["O", "2i", 0.2816, 0.149, 0.4785], ["O", "2i", 0.2793, 0.1216, 0.7678], ["O", "2i", 0.3243, 0.5267, 0.6496], ["O", "2i", 0.3692, 0.0807, 0.1028], ["O", "2i", 0.4502, 0.6754, 0.15], ["O", "2i", 0.4842, 0.686, 0.8078]], "relaxed_in": "r²SCAN", "starting_structure": "a guess, made by putting other elements into another crystal's structure, and relaxing or resizing it with learned potentials"}, "values": {"bulk_modulus_GPa": 58.9, "shear_modulus_GPa": 28.7, "young_modulus_GPa": 74.1, "poisson_ratio": 0.29, "elastically_stable": true, "elastic_constants_GPa": {"C11": 115, "C12": 26.0, "C13": 39.6, "C22": 135, "C23": 36.6, "C33": 88.0, "C44": 40.3, "C55": 36.2, "C66": 14.9, "C14": 3.2, "C15": -2.3, "C16": 2.6, "C24": 5.2, "C25": 6.0, "C26": 11.8, "C34": -18.5, "C35": 9.9, "C36": -6.2, "C45": -4.7, "C46": 8.9, "C56": -1.6}, "density_g_per_cm3": 4.35, "hydrostatic_bulk_modulus_GPa": 57.5, "bulk_modulus_bounds_GPa": [57.5, 60.3], "shear_modulus_bounds_GPa": [23.4, 34.0], "universal_anisotropy_index": 2.3, "bulk_over_shear_modulus": 2.05, "young_moduli_along_x_y_z_GPa": [91.8, 104, 54.6], "linear_compressibilities_along_x_y_z_per_TPa": [4.86, 4.58, 7.97], "longitudinal_sound_speed_km_per_s": 4.72, "transverse_sound_speed_km_per_s": 2.57, "mean_sound_speed_km_per_s": 2.86, "debye_temperature_K": 355, "minimum_lattice_thermal_conductivity_W_per_m_K": 0.95}, "ground_state": {"method": "r²SCAN", "program": "dft", "energy_above_hull_meV_per_atom": 0, "magnetic_order": "none"}, "notes_on_the_results": {"notes": ["The crystal is so anisotropic that its polycrystal's shear modulus, and what follows from that, is only a rough guide."]}, "run_times": {"this_property": ["r²SCAN relaxation in a fixed cell for the elastic constants, 13 runs (28 atoms, 60 k-points): from 22 s (4 steps) to 55 s (7 steps) on 16 vCPUs, summing to 7.9 min."]}}